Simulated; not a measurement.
{"film": "amorphous In–Zn oxide (In:Zn = 1:3)", "defect": "one added F", "series": "Added F atoms in amorphous In–Zn oxide (In:Zn = 1:3), from site to site", "method": "Plane-wave PAW DFT in our DFT code, at the one k-point (¼, ¼, ¼) and at the film's own fixed lattice. r²SCAN found the structures, with the middle of a smooth cutoff at 330 eV in the searches and then at 540 eV. HSE06, DD-PBE0 and HISS are single points at those structures, at 510 eV. DD-PBE0 has 1/ε∞ = 0.252 of exact exchange, by the film's calculated ε∞, and HISS is a double range-separated hybrid. An even number of electrons was relaxed without spin, and then tested for a lower magnetic state in r²SCAN, but not in the hybrids. \"HSE06, relaxed\" is no single point, but has each structure converged again in HSE06. At each charge DFT relaxed starting structures about the site. Where a first round of those gave a form of the wanted sort, with an even number of electrons, a learned potential proposed more. The lowest form of that sort was taken, which needn't be the lowest in the cell. Where hops were searched, it then settled, step by step, into any lower minimum that it reaches with its charge kept, either over less than 0.2 eV or, if that minimum is no hop away, by a way no higher than its lowest hop. The film wasn't annealed about it. Only the ion F⁻ was searched, between the film's atoms or in the place of an O that it pushes out. The first starts lay within about 3.5 Å of the chosen O, and were followed wherever they relaxed to. A hop moves the defect by over 1.5 Å, or changes which anions are bonded to each other. It keeps its charge all the way, and in r²SCAN has a barrier back of at least 0.15 eV. Ways on which the charge leaves for a band weren't aimed at, and don't count. A move of under 2.5 Å counts only if the ion both loses a metal and gains one. Changing places with an O was hardly searched. A hop may only cross the void that it's in, and leaving that can take several times as much, so the lowest doesn't show how mobile it is. A hop's barrier is r²SCAN's highest saddle over the start, with no zero-point energy or correction for images. Where it has several, those within 0.1 eV of that one were tested too, and some lower ones, as where its prefactor is large. Its rate adds the waiting time over any of them that lengthens the wait by a quarter or more in some method. An untested one may still be the slowest. A rate is along that one way, and counts no time in any minimum but the start. A hop's end may fall further. A single hop may be undone, so these aren't the activation energies of diffusion. Climbing-image nudged elastic bands (NEBs) ran towards the likeliest neighbouring minima. A saddle was sought at each hump, and any that converged was relaxed down both sides, until saddles, or NEBs with no hump, joined the two ends, or a few rounds had run. The lowest hops found are given, with each sort of end in turn. Rates are from harmonic transition-state theory with quantum modes and no thermal expansion, times Skodje and Truhlar's tunnelling factor for a parabolic barrier. A prefactor is one saddle's rate divided by exp(−barrier/kT), so it includes the zero-point energy, which the barrier leaves out. Every method's rate has r²SCAN's prefactor, in which any other mode within 15 cm⁻¹ of zero counts as 15. The modes are the whole cell's, at the lower cutoff. Structures and charges are r²SCAN's. A way that was still unjoined after a few rounds of NEBs was dropped, unless those put it under every joined hop, in which case more were run. In, Ga and Zn count as bonded to O, F or N within 2.65, 2.35 and 2.5 Å, and to Cl within 0.35 more. Two anions are bonded within 2.1 Å, or 2.3 with Cl. A metal's count of O leaves out an added O₂. Its bond to O is broken or made if it passes that length by 0.15 Å on both sides.", "film's_making": "The film is modelled by 7 cubic, periodic and stoichiometric cells of 153 atoms, with no surface and no hydrogen of their own. A learned potential cooled each from a melt, at 30 K/ps from 1,900 to 700 K, at no pressure. Most compositions were cooled more slowly, but those like this one then tend to crystallise. 3 more of this film's cells were dropped for beginning to crystallise. r²SCAN relaxed the cells to zero pressure, though a cube keeps a shear stress of about 1 GPa, and aged them: it put a vacancy (neutral, and +2) or a proton at each O, or a hydride beside each metal atom, relaxed, undid that and relaxed again, and kept any form that was over 0.04 eV lower with no O–O or metal–metal bond. A wider search can still find lower ones. A sputtered or ALD film isn't made so, and its structure may differ.", "known_errors": "At 14 sites of seven such defects in two compositions, r²SCAN's search was repeated with about twice the starts and paths. Two, of F and Cl in an O's place, found lower starts and hadn't ended. Of the others' 14 lowest barriers, eight stayed within 0.05 eV, and six fell, by 3 to 23%, so a lower hop is often missed. Converged again in cells four times as large, in r²SCAN at the lower cutoff, 13 barriers moved by 0.06 eV (root mean square; 4% of their mean), and one of them by about 20%. Another, which moves 26 atoms, didn't converge there. At the same structures, 94 r²SCAN barriers, none of them O₂'s, differed in VASP by 0.05 eV (root mean square; 4% of their mean), and the oxide ion's by 9%. Against the RPA at the same structures, 131 barriers of F, Cl, N₂ and the oxide ion differed by 8% in r²SCAN, 4% in HSE06, 5% in DD-PBE0 and 14% in HISS (root mean squares, over their mean of 1.3 eV). These defects' prefactors weren't tested, and nor was the harmonic approximation.", "lab_check": "We know of no measured barrier or rate that is surely this defect's, so these values are unchecked.", "cell": {"atoms": "In18 Zn54 O81", "side_Å": 12.39, "film's_density_g/cm³": 6.03}, "site": "cell 3, site 134, an O that was chosen at random, apart from its cell's others", "charges": [{"charge": "−1", "start": {"it_is": "a fluoride ion", "its_anions": [{"atom": "F", "its_metals_(and_how_many_O_each_has)": "Zn at 2.09 Å (4 O), Zn at 2.10 Å (4 O), Zn at 2.21 Å (4 O)", "Bader_charge_e": -0.81}]}, "search": "21 relaxations at neighbouring places, 21 NEBs and 25 saddles, some of which may be the same", "hops": [{"hop": "F moves to another place", "its_move_Å": 3.69, "its_metals": {"kept": "none", "lost": "Zn3", "gained": "Zn4"}, "saddles_on_the_way": 2, "film's_change": {"furthest_move": "F by 3.69 Å", "move_over_0.5_Å": "1 F, 5 O and 3 Zn", "bonds_broken": "6 Zn–O", "bonds_made": "5 Zn–O"}, "saddle": {"its_unstable_mode_moves_most": "F", "its_anions": [{"atom": "F", "its_metals_(and_how_many_O_each_has)": "Zn at 1.93 Å (4 O), Zn at 2.09 Å (4 O), Zn at 2.10 Å (4 O), Zn at 2.30 Å (4 O)", "Bader_charge_e": -0.8}], "atoms_within_3.5_Å_of_the_moving_F_xyz": "F 0.00 0.00 0.00; Zn 0.27 1.11 -1.56; Zn 0.30 -1.35 1.57; Zn -2.09 0.11 0.13; Zn 1.78 1.20 0.84; O -1.52 -1.78 0.61; O 1.05 0.24 2.31; O 2.27 0.65 -1.02; O -1.72 1.24 -1.46; O 0.80 2.70 -0.26; O 1.66 -2.30 0.41; Zn 2.80 -1.17 -0.71; Zn -1.55 -2.79 -1.02; O -2.62 0.24 2.19", "imaginary_wavenumber_cm⁻¹": 62}, "end": {"it_is": "a fluoride ion", "its_anions": [{"atom": "F", "its_metals_(and_how_many_O_each_has)": "Zn at 2.01 Å (4 O), Zn at 2.06 Å (4 O), Zn at 2.36 Å (4 O), Zn at 2.49 Å (4 O)", "Bader_charge_e": -0.81}]}, "end_over_the_start_eV": {"r²SCAN": 0.71, "HSE06": 0.74, "DD-PBE0": 0.74, "HISS": 0.71, "HSE06, relaxed": 0.7}, "barrier_eV": {"r²SCAN": 1.23, "HSE06": 1.25, "DD-PBE0": 1.26, "HISS": 1.26, "HSE06, relaxed": 1.25}, "barrier's_range_across_methods": {"eV": 0.03, "percent_of_their_mean": 3}, "zero-point_change_eV": 0.02, "rates": {"100 °C": {"prefactor_THz": 0.4, "log10_of_the_rate_per_second": {"r²SCAN": -5.0, "HSE06": -5.3, "DD-PBE0": -5.4, "HISS": -5.5, "HSE06, relaxed": -5.3}, "range_in_decades": 0.5}, "250 °C": {"prefactor_THz": 0.45, "log10_of_the_rate_per_second": {"r²SCAN": -0.2, "HSE06": -0.4, "DD-PBE0": -0.4, "HISS": -0.5, "HSE06, relaxed": -0.4}, "range_in_decades": 0.3}, "400 °C": {"prefactor_THz": 0.47, "log10_of_the_rate_per_second": {"r²SCAN": 2.5, "HSE06": 2.3, "DD-PBE0": 2.3, "HISS": 2.2, "HSE06, relaxed": 2.3}, "range_in_decades": 0.3}}}, {"hop": "F moves to another place", "its_move_Å": 4.53, "its_metals": {"kept": "none", "lost": "Zn3", "gained": "In2"}, "saddles_on_the_way": 1, "film's_change": {"furthest_move": "F by 4.53 Å", "move_over_0.5_Å": "1 F and 2 O"}, "saddle": {"its_unstable_mode_moves_most": "F", "its_anions": [{"atom": "F", "its_metals_(and_how_many_O_each_has)": "Zn at 1.92 Å (4 O), Zn at 2.13 Å (4 O)", "Bader_charge_e": -0.8}], "atoms_within_3.5_Å_of_the_moving_F_xyz": "F 0.00 0.00 0.00; Zn -1.50 1.16 -0.27; Zn 2.12 -0.05 0.21; O 2.03 -0.65 -1.61; O -1.25 1.68 1.66; O -2.19 -0.47 -1.49; O 1.80 -1.39 1.57; Zn 0.55 2.36 1.62; O 2.24 1.65 1.19; O 0.08 -3.03 -0.38; Zn 0.97 -2.10 -2.03; O -0.96 2.90 -1.13; In -1.79 -2.55 -1.23", "imaginary_wavenumber_cm⁻¹": 76}, "end": {"it_is": "a fluoride ion", "its_anions": [{"atom": "F", "its_metals_(and_how_many_O_each_has)": "In at 2.24 Å (5 O), In at 2.27 Å (5 O)", "Bader_charge_e": -0.81}]}, "end_over_the_start_eV": {"r²SCAN": 0.27, "HSE06": 0.3, "DD-PBE0": 0.3, "HISS": 0.31, "HSE06, relaxed": 0.29}, "barrier_eV": {"r²SCAN": 1.23, "HSE06": 1.22, "DD-PBE0": 1.22, "HISS": 1.21, "HSE06, relaxed": 1.21}, "barrier's_range_across_methods": {"eV": 0.03, "percent_of_their_mean": 2}, "zero-point_change_eV": 0.02, "rates": {"100 °C": {"prefactor_THz": 3.9, "log10_of_the_rate_per_second": {"r²SCAN": -4.1, "HSE06": -3.9, "DD-PBE0": -3.9, "HISS": -3.7, "HSE06, relaxed": -3.8}, "range_in_decades": 0.4}, "250 °C": {"prefactor_THz": 4.6, "log10_of_the_rate_per_second": {"r²SCAN": 0.8, "HSE06": 0.9, "DD-PBE0": 0.9, "HISS": 1.0, "HSE06, relaxed": 1.0}, "range_in_decades": 0.3}, "400 °C": {"prefactor_THz": 5.0, "log10_of_the_rate_per_second": {"r²SCAN": 3.5, "HSE06": 3.6, "DD-PBE0": 3.6, "HISS": 3.7, "HSE06, relaxed": 3.6}, "range_in_decades": 0.2}}}], "barriers_of_the_other_hops_that_were_found,_in_r²SCAN_at_the_lower_cutoff_eV": [1.43, 1.64, 1.83, 2.08, 2.18, 2.46], "notes": ["r²SCAN's search also met a minimum 0.23 eV under the start, with the defect 5.5 Å away and 2 of the atoms moved by over 0.5 Å."]}], "note_on_the_runs": "A run of rough relaxations has up to four, with the time of all and the steps of the longest.", "run_times": ["rough r²SCAN relaxations of a search, in our DFT code, 6 runs (154 atoms): 111 to 1,376 s each on 4 vCPUs (AMD EPYC, Intel Xeon).", "rough r²SCAN bands, with their saddles and descents, in our DFT code, 21 runs (154 atoms): 295 to 4,207 s each on 4 vCPUs (AMD EPYC, Intel Xeon).", "r²SCAN saddle search and single point, in our DFT code, 2 runs (154 atoms): 303 to 305 s each on 8 vCPUs (AMD EPYC).", "single points in HSE06, DD-PBE0, HISS, with the search for lower states, in our DFT code, 4 runs (154 atoms): 39 to 47 s each on one H100.", "HSE06 saddle search and single point, in our DFT code, 2 runs (154 atoms): 27 to 29 s each on one H100.", "r²SCAN relaxation and single point, in our DFT code, 2 runs (154 atoms): 171 to 239 s each on 8 vCPUs (AMD EPYC).", "HSE06 relaxation and single point, in our DFT code, 2 runs (154 atoms): 21 s each on one H100.", "the whole cell's rough r²SCAN force constants, by finite differences, in our DFT code, 3 runs (154 atoms): 155 to 166 s each on one H100."]}